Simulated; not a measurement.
{"material": "Fddd TiSi₂(111) on Pm-3m PbTiO₃(100)", "family": "metals on semiconductors and insulators", "design": {"substrate": "PbTiO3 Pm-3m", "film": "TiSi2", "fit": 1}, "method": "One abrupt interface between two stoichiometric slabs in vacuum, at 0 K, with the film strained to the substrate. Indices are on the axes of each space group's standard setting. Each crystal was relaxed beforehand in r²SCAN+rVV10 in VASP. The learned potential PET-MAD ranked its faces and endings, and with D3 chose the arrangement, and but for magnetic metals and some other magnets set the film's thinning and inner displacements and each slab's far face, which DFT holds as they are. r²SCAN+rVV10 in our DFT code (PAW, 480 eV, dipole correction) relaxed up to 6 Å on each side of the interface, and the same atoms of each slab alone, for up to three pairs of endings. The values are those of the pair with the highest work of separation less the cost of its two cuts, which is the potential's less what the bare slabs gain in DFT. Band edges are those of the unstrained bulk crystals in HSE06, plus any spin–orbit shift from r²SCAN in VASP, lined up by the atoms' potentials in each slab's middle, and followed to the interface along any field there.", "check_against_measurements": {"summary": "The barriers were compared with published measurements on 249 pairs, whatever face was measured and with a pair's two barriers related by its measured gap, and were 0.45 eV off for electrons and 0.53 for holes (root mean square), with the largest misses on wide gaps. Their differences between two substrates under one metal beat predicting none, though for electrons only narrowly without the gaps of over 5 eV, but those between two metals on one substrate didn't: they were 0.44 eV off against 0.38, though 70% of those measured at 0.2 eV or more had the right sign. The works were compared with those of 62 pairs, mostly from liquid drops on ceramics or glass and then raised by 28% (the median by which the solid metals' calculated surface energies exceed their liquids' measured surface tensions), and were 0.76 J/m² too high on average, most of all on nitrides, SiC and diamond, and their differences were worse than predicting none (1.04 against 0.54 J/m²). The dipole is unchecked. Where two metals' barriers were calculated to differ by 0.65 eV or more, the measured difference was typically a third of that, so a ranking of metals is the calculation's, and may not hold in real contacts. The 25 electron barriers that were calculated at 0.6 eV or less, with 1.5 eV or more for holes, were 0.5 eV too low on average. About a fifth of the library was added after this comparison: most of its magnets, ordered alloys and semimetals, every crystal of over 24 atoms, and those with Pr, Nd or a noble gas. Eleven electron barriers with those metals, seven of them Cr's, were then 0.77 eV off, or 0.43 without Cr on BN, which was 2.2 eV too low. Three more were stopped unfinished.", "properties": {"electron barrier": {"bar": "missed, with an error in a change of substrate of 0.63 eV, against a bar of 0.40 and 1.31 for predicting no change", "least_change_taken_as_resolved": "0.65 eV"}, "hole barrier": {"bar": "missed, with an error in a change of substrate of 0.80 eV, against a bar of 0.40 and 1.71 for predicting no change", "least_change_taken_as_resolved": "0.8 eV"}}, "failed": {"a barrier's change between two metals on one substrate": "an error of 0.44 eV, against a bar of 0.40 and 0.38 for predicting no change", "work of separation": "an error in a change of 1.04 J/m², against a bar of 0.45 and 0.54 for predicting no change"}}, "known_limit": "Against measurements of liquid metals on crystals with a gap, this method's works of separation did worse than predicting no change. They are those of ideal, clean faces, and can be many times the measured ones, above all on diamond, SiC and nitrides.", "warnings": ["Nothing tests how far the two crystals would react in time, or whether this interface could be grown. Other faces, endings or oxygen contents can give very different values."], "caution": "Some of these results are doubtful; see the notes after them.", "substrate": {"formula": "PbTiO3", "space_group": "Pm-3m", "lattice_lengths_A": [3.93, 3.93, 3.93], "face": "(100)", "cells_in_the_ending": 1, "outer_planes_before_relaxing": "TiO₂, PbO at 2.0 Å", "on_the_relaxed_bare_face": "each element's outermost atom lies at a depth of 0.0 Å for O, 0.2 Å for Ti and 1.7 Å for Pb", "hse06_gap_eV": 2.71, "r2scan_rvv10_gap_without_spin_orbit_coupling_eV": 1.91, "spin_orbit_coupling_included": true, "bare_ionisation_energy_eV": 6.47, "bare_electron_affinity_eV": 3.76}, "film": {"formula": "TiSi2", "space_group": "Fddd", "lattice_lengths_A": [4.777, 8.226, 8.508], "face": "(111)", "cells_in_the_ending": 1, "outer_planes_before_relaxing": "Si, Si at 0.9 Å, Ti at 1.3 Å, Ti at 2.2 Å (the cut goes through a plane of Si₂, and leaves it partly filled, with Si)", "on_the_relaxed_bare_face": "each element's outermost atom lies at a depth of 0.0 Å for Si and 0.9 Å for Ti", "note": "The lattice lengths are the unstrained crystal's, and the bare levels the strained film's.", "bare_work_function_eV": 4.58}, "fit": "4 cells of TiSi₂(111) on 6 of PbTiO₃(100), with [2-1-1] along [010], in 92.6 Å² and 246 atoms; the film is strained by +3.8% and −0.8% in the plane and −0.1% along its normal", "values": {"electron_barrier_eV": 0.23, "hole_barrier_eV": 2.47, "work_of_separation_J_per_m2": 1.12, "shortest_distance_across_A": 1.69, "interface_dipole_eV": 0.58}, "standard_errors": {"electron_barrier_eV": 0.2, "hole_barrier_eV": 0.2, "interface_dipole_eV": 0.2}, "definitions": {"electron_barrier_eV": "The substrate's conduction edge less the Fermi level.", "hole_barrier_eV": "The Fermi level less the substrate's valence edge.", "work_of_separation_J_per_m2": "The energy to part the interface into two relaxed slabs, with the film still strained.", "shortest_distance_across_A": "The shortest distance between an atom of the substrate and one of the film.", "interface_dipole_eV": "How far joining raises the film's levels against the substrate's, from where a common vacuum level puts them.", "standard_errors": "Rough allowances for tied endings, a field in a slab, charge in r²SCAN's bands or a semimetal's gap on the k-mesh. They aren't statistical, and leave out the method's own error."}, "search": ["the learned potential PET-MAD, with D3's dispersion, relaxed 32 placings of 2 pairs of endings, and has a work of separation of 1.29 J/m² for this one", "PbTiO₃ ends, before relaxing and in one cell of its face, in TiO₂, PbO at 2.0 Å", "TiSi₂ ends, before relaxing and in one cell of its face, in Si, Si at 0.9 Å, Ti at 1.3 Å, Ti at 2.2 Å (the cut goes through a plane of Si₂, and leaves it partly filled, with Si)"], "other_endings": ["in the same DFT with PbTiO₃ ending in PbO, TiO₂ at 2.0 Å, which ranks 0.18 J/m² behind: electron barrier 0.41 eV, hole barrier 2.30 eV, dipole +1.63 eV and work of separation 0.94 J/m², with a bare ionisation energy of 5.25 eV for PbTiO₃ and Si–O nearest across (its joined cell's furthest atom, of Si, moved 1.17 Å; less sure, for charge in r²SCAN's own bands)"], "bonding": "shortest distance across 1.69 Å (Si–O, the film's atom first); contacts within 1.17 times their covalent radii and 0.7 Å of both atoms' shortest: Si–O 4.3 per nm² at 1.69–1.75 Å, Ti–O 3.2 per nm² at 1.92–2.30 Å, Ti–Ti 1.1 per nm² at 2.94 Å, Si–Ti 2.2 per nm² at 3.03–3.06 Å", "structure": {"cell_A": [[7.859, 0.0, 0.0], [0.0, 11.789, 0.0], [0.0, 0.0, 48.0]], "symbols": "Pb O Ti O O Pb O Ti O O Pb O Ti O O Pb O Ti O O Pb O Ti O O Pb O Ti O O Pb O Ti O O Pb O Ti O O Pb O Ti O O Pb O Ti O O Pb O Ti O O Pb O Ti O O Pb O Ti O O Pb O Ti O O Pb O Ti O O Pb O Ti O O Pb O Ti O O Pb O Ti O O Pb O Ti O O Pb O Ti O O Pb O Ti O O Pb O Ti O O Pb O Ti O O Pb O Ti O O Pb O Ti O O Pb O Ti O O Pb O Ti O O Pb O Ti O O Pb O Ti O O Pb O Ti O O Si Si Ti Ti Si Si Si Si Ti Ti Si Si Si Si Ti Ti Si Si Si Si Ti Ti Si Si Si Si Ti Ti Si Si Si Si Ti Ti Si Si Si Si Ti Ti Si Si Si Si Ti Ti Si Si Si Si Ti Ti Si Si Si Si Ti Ti Si Si Si Si Ti Ti Si Si Si Si Ti Ti Si Si Si Si Ti Ti Si Si Si Si Ti Ti Si Si Si Si Ti Ti Si Si Si Si Ti Ti Si Si", "substrate_atoms": 150, "positions_from_the_learned_potential_A": [[0.44, 0.05, 7.38], [1.83, 1.96, 7.37], [2.09, 1.99, 9.24], [7.82, 1.93, 9.29], [1.84, 11.78, 9.25], [0.21, 0.03, 11.3], [1.88, 1.95, 11.26], [1.96, 1.96, 13.22], [0.0, 1.96, 13.22], [1.96, 0.0, 13.22], [0.0, 0.0, 15.19], [1.96, 1.96, 15.19], [1.96, 1.96, 17.15], [0.0, 1.96, 17.15], [1.96, 0.0, 17.15], [0.0, 0.0, 19.12], [1.96, 1.96, 19.12], [1.96, 1.94, 21.06], [0.01, 2.0, 21.07], [1.97, 0.02, 21.13], [7.85, 0.09, 22.98], [1.81, 2.0, 23.08], [2.13, 1.74, 25.05], [7.79, 1.64, 25.16], [2.13, 11.71, 24.92], [0.44, 3.98, 7.38], [1.83, 5.89, 7.37], [2.09, 5.92, 9.24], [7.82, 5.86, 9.29], [1.84, 3.92, 9.25], [0.21, 3.96, 11.3], [1.88, 5.88, 11.26], [1.96, 5.89, 13.22], [0.0, 5.89, 13.22], [1.96, 3.93, 13.22], [0.0, 3.93, 15.19], [1.96, 5.89, 15.19], [1.96, 5.89, 17.15], [0.0, 5.89, 17.15], [1.96, 3.93, 17.15], [0.0, 3.93, 19.12], [1.96, 5.89, 19.12], [1.95, 5.87, 21.05], [0.01, 5.94, 21.04], [1.96, 3.96, 21.16], [0.05, 3.77, 23.09], [1.84, 6.11, 23.06], [2.08, 6.14, 24.94], [0.01, 6.0, 25.14], [2.04, 4.03, 24.87], [0.44, 7.91, 7.38], [1.83, 9.82, 7.37], [2.09, 9.85, 9.24], [7.82, 9.79, 9.29], [1.84, 7.85, 9.25], [0.21, 7.89, 11.3], [1.88, 9.81, 11.26], [1.96, 9.82, 13.22], [0.0, 9.82, 13.22], [1.96, 7.86, 13.22], [0.0, 7.86, 15.19], [1.96, 9.82, 15.19], [1.96, 9.82, 17.15], [0.0, 9.82, 17.15], [1.96, 7.86, 17.15], [0.0, 7.86, 19.12], [1.96, 9.82, 19.12], [1.94, 9.79, 21.03], [0.01, 9.84, 21.11], [1.99, 7.88, 21.01], [7.83, 7.76, 22.89], [2.1, 9.69, 23.04], [1.9, 9.82, 24.91], [0.02, 9.92, 24.74], [1.87, 7.95, 25.44], [4.37, 0.05, 7.38], [5.76, 1.96, 7.37], [6.02, 1.99, 9.24], [3.89, 1.93, 9.29], [5.77, 11.78, 9.25], [4.14, 0.03, 11.3], [5.81, 1.95, 11.26], [5.89, 1.96, 13.22], [3.93, 1.96, 13.22], [5.89, 0.0, 13.22], [3.93, 0.0, 15.19], [5.89, 1.96, 15.19], [5.89, 1.96, 17.15], [3.93, 1.96, 17.15], [5.89, 0.0, 17.15], [3.93, 0.0, 19.12], [5.89, 1.96, 19.12], [5.9, 1.96, 21.08], [3.93, 2.01, 21.18], [5.91, 0.03, 21.07], [3.95, 11.67, 22.94], [6.02, 2.02, 23.16], [5.77, 1.65, 25.26], [3.96, 2.04, 24.81], [5.72, 11.65, 25.29], [4.37, 3.98, 7.38], [5.76, 5.89, 7.37], [6.02, 5.92, 9.24], [3.89, 5.86, 9.29], [5.77, 3.92, 9.25], [4.14, 3.96, 11.3], [5.81, 5.88, 11.26], [5.89, 5.89, 13.22], [3.93, 5.89, 13.22], [5.89, 3.93, 13.22], [3.93, 3.93, 15.19], [5.89, 5.89, 15.19], [5.89, 5.89, 17.15], [3.93, 5.89, 17.15], [5.89, 3.93, 17.15], [3.93, 3.93, 19.12], [5.89, 5.89, 19.12], [5.88, 5.83, 21.04], [3.94, 5.91, 21.12], [5.91, 3.93, 21.06], [3.95, 3.75, 23.04], [6.02, 5.76, 23.06], [5.77, 6.02, 24.89], [3.91, 6.15, 24.77], [5.67, 4.36, 25.8], [4.37, 7.91, 7.38], [5.76, 9.82, 7.37], [6.02, 9.85, 9.24], [3.89, 9.79, 9.29], [5.77, 7.85, 9.25], [4.14, 7.89, 11.3], [5.81, 9.81, 11.26], [5.89, 9.82, 13.22], [3.93, 9.82, 13.22], [5.89, 7.86, 13.22], [3.93, 7.86, 15.19], [5.89, 9.82, 15.19], [5.89, 9.82, 17.15], [3.93, 9.82, 17.15], [5.89, 7.86, 17.15], [3.93, 7.86, 19.12], [5.89, 9.82, 19.12], [5.9, 9.82, 21.02], [3.94, 9.88, 21.03], [5.9, 7.88, 21.14], [3.94, 7.9, 22.86], [5.76, 9.96, 23.02], [6.05, 9.71, 24.87], [3.93, 9.62, 25.07], [6.02, 7.89, 24.9], [5.72, 1.34, 40.63], [1.67, 0.74, 40.08], [0.06, 8.49, 39.75], [7.22, 11.37, 38.95], [1.75, 10.44, 38.32], [0.97, 1.56, 37.62], [7.21, 9.36, 37.33], [6.45, 0.43, 36.36], [0.96, 11.32, 36.06], [0.22, 8.3, 35.15], [6.51, 10.29, 34.83], [1.81, 10.29, 33.91], [0.2, 0.39, 33.61], [7.29, 9.22, 32.69], [5.72, 11.21, 32.37], [1.05, 11.12, 31.47], [7.35, 1.36, 31.18], [6.61, 10.17, 30.15], [1.03, 9.12, 29.86], [0.32, 0.23, 29.16], [2.69, 11.04, 28.58], [5.85, 11.25, 27.58], [0.29, 10.18, 27.46], [0.09, 0.96, 26.76], [5.72, 7.24, 40.63], [1.67, 6.63, 40.08], [0.06, 2.6, 39.75], [7.22, 5.47, 38.95], [1.75, 4.54, 38.32], [0.97, 7.45, 37.62], [7.21, 3.46, 37.33], [6.45, 6.32, 36.36], [0.96, 5.42, 36.06], [0.22, 2.41, 35.15], [6.51, 4.4, 34.83], [1.81, 4.39, 33.91], [0.2, 6.28, 33.61], [7.29, 3.32, 32.69], [5.72, 5.32, 32.37], [1.06, 5.28, 31.49], [7.32, 7.28, 31.18], [6.59, 4.29, 30.2], [0.99, 3.21, 30.06], [0.39, 6.28, 29.23], [2.65, 5.29, 28.58], [5.72, 4.97, 27.62], [0.25, 4.08, 27.79], [0.01, 6.31, 26.82], [1.79, 4.29, 40.63], [5.6, 3.69, 40.08], [3.99, 11.44, 39.75], [3.29, 2.53, 38.95], [5.68, 1.59, 38.32], [4.9, 4.51, 37.62], [3.28, 0.52, 37.33], [2.52, 3.37, 36.36], [4.89, 2.48, 36.06], [4.15, 11.25, 35.15], [2.58, 1.45, 34.83], [5.74, 1.44, 33.91], [4.13, 3.33, 33.61], [3.36, 0.37, 32.69], [1.79, 2.37, 32.37], [4.98, 2.33, 31.44], [3.42, 4.33, 31.13], [2.71, 1.29, 30.26], [4.98, 0.26, 29.9], [4.15, 3.25, 29.02], [6.56, 2.21, 28.7], [1.85, 2.16, 28.0], [4.14, 1.28, 27.64], [2.4, 3.93, 26.5], [1.79, 10.19, 40.63], [5.6, 9.58, 40.08], [3.99, 5.55, 39.75], [3.29, 8.42, 38.95], [5.68, 7.49, 38.32], [4.9, 10.4, 37.62], [3.28, 6.41, 37.33], [2.52, 9.27, 36.36], [4.89, 8.37, 36.06], [4.15, 5.36, 35.15], [2.58, 7.35, 34.83], [5.74, 7.34, 33.91], [4.13, 9.23, 33.61], [3.36, 6.27, 32.69], [1.79, 8.26, 32.37], [4.99, 8.21, 31.46], [3.43, 10.25, 31.14], [2.7, 7.28, 30.18], [4.96, 6.18, 29.89], [4.3, 9.12, 29.18], [6.62, 8.15, 28.51], [1.84, 8.12, 27.59], [4.28, 7.12, 27.54], [4.07, 9.46, 26.76]], "relaxed_positions_A": [[0.44, 0.05, 7.38], [1.83, 1.96, 7.37], [2.09, 1.99, 9.24], [7.82, 1.93, 9.29], [1.84, 11.78, 9.25], [0.21, 0.03, 11.3], [1.88, 1.95, 11.26], [1.96, 1.96, 13.22], [0.0, 1.96, 13.22], [1.96, 0.0, 13.22], [0.0, 0.0, 15.19], [1.96, 1.96, 15.19], [1.96, 1.96, 17.15], [0.0, 1.96, 17.15], [1.96, 0.0, 17.15], [0.0, 0.0, 19.12], [1.96, 1.96, 19.12], [1.98, 1.98, 21.1], [-0.01, 1.99, 21.06], [1.96, -0.0, 21.14], [7.9, 0.11, 22.98], [1.82, 1.98, 23.06], [2.1, 1.78, 25.1], [7.8, 1.66, 25.16], [2.12, 11.73, 24.85], [0.44, 3.98, 7.38], [1.83, 5.89, 7.37], [2.09, 5.92, 9.24], [7.82, 5.86, 9.29], [1.84, 3.92, 9.25], [0.21, 3.96, 11.3], [1.88, 5.88, 11.26], [1.96, 5.89, 13.22], [0.0, 5.89, 13.22], [1.96, 3.93, 13.22], [0.0, 3.93, 15.19], [1.96, 5.89, 15.19], [1.96, 5.89, 17.15], [0.0, 5.89, 17.15], [1.96, 3.93, 17.15], [0.0, 3.93, 19.12], [1.96, 5.89, 19.12], [1.98, 5.91, 21.08], [-0.01, 5.89, 21.05], [1.94, 3.95, 21.17], [0.14, 3.9, 23.06], [1.81, 6.06, 23.09], [2.07, 6.12, 25.03], [-0.01, 5.99, 25.16], [2.04, 3.96, 24.88], [0.44, 7.91, 7.38], [1.83, 9.82, 7.37], [2.09, 9.85, 9.24], [7.82, 9.79, 9.29], [1.84, 7.85, 9.25], [0.21, 7.89, 11.3], [1.88, 9.81, 11.26], [1.96, 9.82, 13.22], [0.0, 9.82, 13.22], [1.96, 7.86, 13.22], [0.0, 7.86, 15.19], [1.96, 9.82, 15.19], [1.96, 9.82, 17.15], [0.0, 9.82, 17.15], [1.96, 7.86, 17.15], [0.0, 7.86, 19.12], [1.96, 9.82, 19.12], [1.97, 9.82, 21.04], [-0.01, 9.84, 21.12], [1.95, 7.86, 21.01], [7.88, 7.81, 22.94], [2.08, 9.65, 23.04], [1.88, 9.85, 24.91], [-0.0, 9.94, 24.68], [1.85, 7.98, 25.39], [4.37, 0.05, 7.38], [5.76, 1.96, 7.37], [6.02, 1.99, 9.24], [3.89, 1.93, 9.29], [5.77, 11.78, 9.25], [4.14, 0.03, 11.3], [5.81, 1.95, 11.26], [5.89, 1.96, 13.22], [3.93, 1.96, 13.22], [5.89, 0.0, 13.22], [3.93, 0.0, 15.19], [5.89, 1.96, 15.19], [5.89, 1.96, 17.15], [3.93, 1.96, 17.15], [5.89, 0.0, 17.15], [3.93, 0.0, 19.12], [5.89, 1.96, 19.12], [5.93, 1.98, 21.08], [3.92, 1.99, 21.18], [5.88, 0.03, 21.06], [3.92, 11.76, 22.98], [6.0, 1.98, 23.17], [5.78, 1.68, 25.15], [3.96, 2.01, 24.82], [5.72, 11.67, 25.31], [4.37, 3.98, 7.38], [5.76, 5.89, 7.37], [6.02, 5.92, 9.24], [3.89, 5.86, 9.29], [5.77, 3.92, 9.25], [4.14, 3.96, 11.3], [5.81, 5.88, 11.26], [5.89, 5.89, 13.22], [3.93, 5.89, 13.22], [5.89, 3.93, 13.22], [3.93, 3.93, 15.19], [5.89, 5.89, 15.19], [5.89, 5.89, 17.15], [3.93, 5.89, 17.15], [5.89, 3.93, 17.15], [3.93, 3.93, 19.12], [5.89, 5.89, 19.12], [5.91, 5.86, 21.05], [3.92, 5.9, 21.13], [5.87, 3.92, 21.06], [3.95, 3.81, 23.04], [6.01, 5.71, 23.07], [5.77, 6.0, 24.87], [3.89, 6.16, 24.76], [5.63, 4.35, 25.77], [4.37, 7.91, 7.38], [5.76, 9.82, 7.37], [6.02, 9.85, 9.24], [3.89, 9.79, 9.29], [5.77, 7.85, 9.25], [4.14, 7.89, 11.3], [5.81, 9.81, 11.26], [5.89, 9.82, 13.22], [3.93, 9.82, 13.22], [5.89, 7.86, 13.22], [3.93, 7.86, 15.19], [5.89, 9.82, 15.19], [5.89, 9.82, 17.15], [3.93, 9.82, 17.15], [5.89, 7.86, 17.15], [3.93, 7.86, 19.12], [5.89, 9.82, 19.12], [5.91, 9.85, 21.04], [3.92, 9.84, 21.0], [5.89, 7.86, 21.16], [3.95, 7.93, 22.92], [5.71, 9.98, 23.02], [6.02, 9.73, 24.86], [3.91, 9.65, 25.1], [5.99, 7.9, 24.81], [5.77, 1.27, 40.71], [1.72, 0.67, 40.17], [0.11, 8.43, 39.83], [7.27, 11.3, 39.03], [1.81, 10.37, 38.4], [1.02, 1.49, 37.7], [7.26, 9.29, 37.41], [6.51, 0.36, 36.44], [1.02, 11.25, 36.14], [0.28, 8.24, 35.23], [6.56, 10.22, 34.91], [1.87, 10.22, 33.99], [0.25, 0.32, 33.69], [7.34, 9.15, 32.77], [5.77, 11.14, 32.45], [1.09, 11.06, 31.52], [7.39, 1.28, 31.22], [6.66, 10.07, 30.25], [1.1, 9.08, 29.88], [0.38, 0.21, 29.17], [2.71, 10.97, 28.65], [5.88, 11.24, 27.57], [0.35, 10.2, 27.5], [0.09, 0.98, 26.77], [5.77, 7.17, 40.71], [1.72, 6.56, 40.17], [0.11, 2.53, 39.83], [7.27, 5.41, 39.03], [1.81, 4.47, 38.4], [1.02, 7.38, 37.7], [7.26, 3.4, 37.41], [6.51, 6.25, 36.44], [1.02, 5.35, 36.14], [0.28, 2.34, 35.23], [6.56, 4.33, 34.91], [1.87, 4.32, 33.99], [0.25, 6.21, 33.69], [7.34, 3.25, 32.77], [5.77, 5.25, 32.45], [1.09, 5.21, 31.55], [7.36, 7.19, 31.28], [6.64, 4.2, 30.29], [1.07, 3.17, 30.11], [0.46, 6.27, 29.29], [2.65, 5.24, 28.63], [5.71, 4.91, 27.61], [0.26, 4.07, 27.83], [0.01, 6.27, 26.85], [1.84, 4.22, 40.71], [5.65, 3.62, 40.17], [4.04, 11.37, 39.83], [3.34, 2.46, 39.03], [5.74, 1.53, 38.4], [4.95, 4.44, 37.7], [3.33, 0.45, 37.41], [2.58, 3.3, 36.44], [4.95, 2.41, 36.14], [4.21, 11.18, 35.23], [2.63, 1.38, 34.91], [5.8, 1.37, 33.99], [4.18, 3.27, 33.69], [3.41, 0.31, 32.77], [1.84, 2.3, 32.45], [5.03, 2.25, 31.5], [3.45, 4.24, 31.21], [2.75, 1.21, 30.31], [5.03, 0.21, 29.94], [4.19, 3.22, 29.07], [6.57, 2.16, 28.73], [1.87, 2.15, 28.01], [4.15, 1.23, 27.7], [2.42, 3.96, 26.52], [1.84, 10.12, 40.71], [5.65, 9.51, 40.17], [4.04, 5.48, 39.83], [3.34, 8.35, 39.03], [5.74, 7.42, 38.4], [4.95, 10.33, 37.7], [3.33, 6.34, 37.41], [2.58, 9.2, 36.44], [4.95, 8.3, 36.14], [4.21, 5.29, 35.23], [2.63, 7.28, 34.91], [5.8, 7.27, 33.99], [4.18, 9.16, 33.69], [3.41, 6.2, 32.77], [1.84, 8.19, 32.45], [5.03, 8.14, 31.53], [3.46, 10.15, 31.24], [2.77, 7.2, 30.26], [5.04, 6.13, 29.93], [4.37, 9.1, 29.24], [6.63, 8.07, 28.57], [1.83, 8.09, 27.52], [4.29, 7.11, 27.58], [4.09, 9.44, 26.79]], "largest_force_eV_per_A": 0.047}, "notes_on_the_results": {"warnings": ["The Fermi level has reached r²SCAN's own conduction band, whose carriers hold it back, so the barriers are less sure. The edges are read just behind the relaxed atoms.", "The crystals have begun to react or mix, and the values include that. These atoms have lost at least half of their shortest bonds to their own crystal, and are bonded to the other: 1 O of PbTiO₃ (from Ti to Ti)."]}, "run_times": ["structure search with the learned potential PET-MAD and D3 (246 atoms): 508 s on 16 vCPUs (Intel Xeon).", "r²SCAN+rVV10 potentials and edges of a bulk crystal in our DFT code (5 atoms): 7 s on 16 vCPUs (AMD EPYC).", "HSE06 band edges of a bulk crystal in our DFT code (5 atoms): 5 s on 16 vCPUs (AMD EPYC).", "r²SCAN+rVV10 relaxation of a slab in our DFT code, 5 runs (96 to 246 atoms): 79 to 2,094 s each on 16 vCPUs (AMD EPYC, Intel Xeon).", "r²SCAN+rVV10 single point of a slab in our DFT code, 2 runs (246 atoms): 404 to 603 s each on 60 vCPUs (AMD EPYC, Intel Xeon).", "r²SCAN+rVV10 single point of a slab in our DFT code, 3 runs (96 to 150 atoms): 143 to 469 s each on 16 vCPUs (Intel Xeon)."]}